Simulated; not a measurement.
{"series": "Thermal ALD from Ti(C6H6)2 and Si2Cl6 and then H2", "what_changes": "the film or its face", "about": "These values are gathered from the members' own records, and the series may have further members that aren't given here. A pair of members is compared in the methods that have both. The methods disagree on it if two put it in opposite orders, each by more than any stated margin, and it's otherwise too close to tell if one is within that margin. Signs are counted likewise. A percentage is null where the mean size is within the margin. Agreement between methods doesn't show that they're right.", "quantities": [{"quantity": "the lowest temperature at which the precursor by itself goes on depositing its metal, or a carbide, nitride, oxide or phosphide of it, in K", "methods_and_checks": ["Our own mean-field simulations of thermal ALD on one face of the film, every 25 °C from 50 to 650 °C, with rate constants from plane-wave DFT: rev-vdW-DF2's structures and vibrations, and each functional's single points. Doses are 10 Pa of the precursor for 2 s and 100 Pa of each co-reactant for 10 s. optB88-vdW is close kin to rev-vdW-DF2, and RPBE has no dispersion, which can give a molecule a false barrier to landing. The model has only the film's own surface and buries free carbon only where a quantity says so, so it can miss the decomposition that ends a real window. It assumes that by-products never return, so that an uphill cycle can run, that a dose of Si or B limits itself, and that just one layer of a compound film can react in a cycle, and mixes freely. It also assumes that H and a co-reactant's own species don't crowd the precursor's, though in DFT's layers they do. Many windows rest on that, so a note gives rev-vdW-DF2's value with shared crowding where it differs. Each cycle has its own list of steps, whose choice can change a carbon-bearing precursor's growth hundreds of times, and decide whether there is any. A full layer can jam, since a step's products need their whole size in it, which can give a false lack of growth. Growth can be very sensitive to those sizes: making one residue 7% smaller cut one cycle's a hundredfold, and giving fragments that differ only in H their own sizes, in place of one, moved some onsets by over 200 K, in several functionals alike. Growth counts as the film's where it's near its composition, the precursor doesn't go on depositing with its residues, and no one foreign solid stays favoured, with over one atom a nm² of its foreign elements on the face, through all the doses (in unlimited growth, the precursor's) of the last cycle, or of most of the last ones where they swing. One usually is after some dose, so a real film may be impure. Growth doesn't count as self-limited where a longer dose of the precursor, or of a co-reactant with Al or Zn, was found to raise the deposit steeply, to several layers. All four functionals put every checked deposition from a halide, a carbonyl or RuO4 too far uphill, by about half of its enthalpy's mean size, so a lack of growth, or etching, may be false even where they agree. This model missed our pass mark against published processes (70% of each outcome right, and temperatures within 50 K, better than guessing their median and 75% in order). So did an earlier version, whose cases guided its changes. It ran at its own doses, on flat faces, and is fitted to no case, but wasn't built blind to any. Growth counted, self-limited or not, at any temperature that the paper tried, unless one foreign solid stayed favoured. The figures are rev-vdW-DF2's. Its new cases are too few for a pass. Of 6 processes that grew the metal, it grew it in 3, but all of those are just old cases with one more dose. In 6 that grew an oxide or a nitride, it grew no metal, but nothing else either. For 7 precursors, its temperatures of decomposition were a mean 219 K from the published ones (42% of the absolute temperature; +162 K with its sign), or 120 K (23%; +40 K) if their carbon can become graphite, against 85 K for guessing their median. Many of the published ones are only upper bounds, and one is disputed. On the old cases, which are no test of the changes, it grew the metal in 19 of the 24 that did (RPBE in 4, and rev-vdW-DF2 in 2 if every adsorbate crowds every other), and wrongly in 3 of the 11 that didn't. It was off by 78 K (16%; +58 K) in 18 lowest reported temperatures of growth, against 47 K for guessing, and by 267 K (50%; +255 K) in 8 of decomposition, or 126 K (24%; +37 K) with graphite, against 86 K. Temperatures outside 50 to 650 °C count as those ends, and without graphite 9 of the 15 precursors didn't decompose below 650 °C. Most of the processes that grew the metal burn the ligands of Ru, Rh or Ir, and none confirms the model's growth from a chloride, or of a silicide or an aluminide. The model also missed our pass mark on published processes for Co, Cu, Ni, Pt, W and four nitrides, with no silicide or aluminide among them. They were listed beforehand, but the model was then changed after runs on closely related cycles, and a few weren't calculated. In rev-vdW-DF2 it grew the metal in 13 of 15 that did (7 if every adsorbate crowds every other, and 4 in RPBE), though two of those were only a Cu precursor's own decomposition. The count stayed at 13 until more of nitrogen's steps were added, which made it 14, but that came after these results had been seen, so the gain is no test. It grew the metal in just 2 of 12 more that had been set aside as poorer tests. It grew a conducting nitride in 2 of 10 that did, and only from 450 °C. Of 28 that gave an oxide, another nitride or nothing, it wrongly grew the conductor in 11 (4 with that crowding), and nothing in 14. With O₂ or O₃ as the only co-reactant, all 12 processes of Co, Cu, Ni and W really gave oxides, but it gave the metal in 7. It was off by a mean 122 K (23% of the absolute temperature; +89 K with its sign) in 11 lowest reported temperatures of growth, most of all on the nitrides, against 79 K for guessing their median. In 11 temperatures of decomposition, many only bounds and none on Cu or Ni, it was off by 264 K (51%; +264 K), or 135 K (26%; +84 K) with graphite, against 66 K. Those figures count as 650 °C the 2 that didn't grow below that, and the 7 that didn't decompose (1 with graphite)."], "members": [{"member": "C49-TiSi₂(021)", "note": "No temperature can be given in r²SCAN+rVV10 and RPBE. With shared crowding, 823 K. Any metal from the precursor by itself grows at this compound face's rates, though it would soon cover the face, so such growth may be false. The precursor's carbon has no sink in the model's main runs, so any that stays shuts the face, and limits the growth by assumption. A lack of deposition by the precursor alone, or a window's upper end, is therefore no sign that it's stable. In the other limit, if its carbon can also become graphite with no barrier, which may be too easy, the precursor alone first goes on depositing at 400 °C in rev-vdW-DF2. Only bare C atoms and chains become graphite, so any other fragments can jam the face, and delay that by over 100 K.", "rev-vdW-DF2": 898.0, "optB88-vdW": 798.0}, {"member": "C54-TiSi₂(111)", "note": "No temperature can be given in rev-vdW-DF2, r²SCAN+rVV10, optB88-vdW and RPBE. The precursor's carbon has no sink in the model's main runs, so any that stays shuts the face, and limits the growth by assumption. A lack of deposition by the precursor alone, or a window's upper end, is therefore no sign that it's stable. In the other limit, if its carbon can also become graphite with no barrier, which may be too easy, the precursor alone first goes on depositing at 425 °C in rev-vdW-DF2. Only bare C atoms and chains become graphite, so any other fragments can jam the face, and delay that by over 100 K. Near or below the simulated amounts of C*, DFT's layers rebuild the face or react, so their saturation is unsure, and a real face may go on reacting."}, {"member": "C54-TiSi₂(131)", "note": "No temperature can be given in rev-vdW-DF2, r²SCAN+rVV10, optB88-vdW and RPBE. The precursor's carbon has no sink in the model's main runs, so any that stays shuts the face, and limits the growth by assumption. A lack of deposition by the precursor alone, or a window's upper end, is therefore no sign that it's stable. In the other limit, if its carbon can also become graphite with no barrier, which may be too easy, the precursor alone first goes on depositing at 325 °C in rev-vdW-DF2. Only bare C atoms and chains become graphite, so any other fragments can jam the face, and delay that by over 100 K."}, {"member": "TiSi(210)", "note": "No temperature can be given in rev-vdW-DF2, r²SCAN+rVV10, optB88-vdW and RPBE. The precursor's carbon has no sink in the model's main runs, so any that stays shuts the face, and limits the growth by assumption. A lack of deposition by the precursor alone, or a window's upper end, is therefore no sign that it's stable. In the other limit, if its carbon can also become graphite with no barrier, which may be too easy, the precursor alone first goes on depositing at 425 °C in rev-vdW-DF2. Only bare C atoms and chains become graphite, so any other fragments can jam the face, and delay that by over 100 K."}, {"member": "Ti₅Si₃(0001)", "note": "No temperature can be given in rev-vdW-DF2, r²SCAN+rVV10 and optB88-vdW. With shared crowding, 523 K. Any metal from the precursor by itself grows at this compound face's rates, though it would soon cover the face, so such growth may be false. The precursor's carbon has no sink in the model's main runs, so any that stays shuts the face, and limits the growth by assumption. A lack of deposition by the precursor alone, or a window's upper end, is therefore no sign that it's stable. In the other limit, if its carbon can also become graphite with no barrier, which may be too easy, the precursor alone still stops up to 650 °C in rev-vdW-DF2. Other residues, or fragments that don't reach bare C, can still shut the face, so that is no sign of stability either. Near or below the simulated amounts of C*, DFT's layers rebuild the face or react, so their saturation is unsure, and a real face may go on reacting.", "RPBE": 398.0}]}, {"quantity": "the lowest temperature at which one dose of the precursor by itself leaves a C atom a nm² in broken ligands, in K", "methods_and_checks": ["Our own mean-field simulations of thermal ALD on one face of the film, every 25 °C from 50 to 650 °C, with rate constants from plane-wave DFT: rev-vdW-DF2's structures and vibrations, and each functional's single points. Doses are 10 Pa of the precursor for 2 s and 100 Pa of each co-reactant for 10 s. optB88-vdW is close kin to rev-vdW-DF2, and RPBE has no dispersion, which can give a molecule a false barrier to landing. The model has only the film's own surface and buries free carbon only where a quantity says so, so it can miss the decomposition that ends a real window. It assumes that by-products never return, so that an uphill cycle can run, that a dose of Si or B limits itself, and that just one layer of a compound film can react in a cycle, and mixes freely. It also assumes that H and a co-reactant's own species don't crowd the precursor's, though in DFT's layers they do. Many windows rest on that, so a note gives rev-vdW-DF2's value with shared crowding where it differs. Each cycle has its own list of steps, whose choice can change a carbon-bearing precursor's growth hundreds of times, and decide whether there is any. A full layer can jam, since a step's products need their whole size in it, which can give a false lack of growth. Growth can be very sensitive to those sizes: making one residue 7% smaller cut one cycle's a hundredfold, and giving fragments that differ only in H their own sizes, in place of one, moved some onsets by over 200 K, in several functionals alike. Growth counts as the film's where it's near its composition, the precursor doesn't go on depositing with its residues, and no one foreign solid stays favoured, with over one atom a nm² of its foreign elements on the face, through all the doses (in unlimited growth, the precursor's) of the last cycle, or of most of the last ones where they swing. One usually is after some dose, so a real film may be impure. Growth doesn't count as self-limited where a longer dose of the precursor, or of a co-reactant with Al or Zn, was found to raise the deposit steeply, to several layers. All four functionals put every checked deposition from a halide, a carbonyl or RuO4 too far uphill, by about half of its enthalpy's mean size, so a lack of growth, or etching, may be false even where they agree. This model missed our pass mark against published processes (70% of each outcome right, and temperatures within 50 K, better than guessing their median and 75% in order). So did an earlier version, whose cases guided its changes. It ran at its own doses, on flat faces, and is fitted to no case, but wasn't built blind to any. Growth counted, self-limited or not, at any temperature that the paper tried, unless one foreign solid stayed favoured. The figures are rev-vdW-DF2's. Its new cases are too few for a pass. Of 6 processes that grew the metal, it grew it in 3, but all of those are just old cases with one more dose. In 6 that grew an oxide or a nitride, it grew no metal, but nothing else either. For 7 precursors, its temperatures of decomposition were a mean 219 K from the published ones (42% of the absolute temperature; +162 K with its sign), or 120 K (23%; +40 K) if their carbon can become graphite, against 85 K for guessing their median. Many of the published ones are only upper bounds, and one is disputed. On the old cases, which are no test of the changes, it grew the metal in 19 of the 24 that did (RPBE in 4, and rev-vdW-DF2 in 2 if every adsorbate crowds every other), and wrongly in 3 of the 11 that didn't. It was off by 78 K (16%; +58 K) in 18 lowest reported temperatures of growth, against 47 K for guessing, and by 267 K (50%; +255 K) in 8 of decomposition, or 126 K (24%; +37 K) with graphite, against 86 K. Temperatures outside 50 to 650 °C count as those ends, and without graphite 9 of the 15 precursors didn't decompose below 650 °C. Most of the processes that grew the metal burn the ligands of Ru, Rh or Ir, and none confirms the model's growth from a chloride, or of a silicide or an aluminide. The model also missed our pass mark on published processes for Co, Cu, Ni, Pt, W and four nitrides, with no silicide or aluminide among them. They were listed beforehand, but the model was then changed after runs on closely related cycles, and a few weren't calculated. In rev-vdW-DF2 it grew the metal in 13 of 15 that did (7 if every adsorbate crowds every other, and 4 in RPBE), though two of those were only a Cu precursor's own decomposition. The count stayed at 13 until more of nitrogen's steps were added, which made it 14, but that came after these results had been seen, so the gain is no test. It grew the metal in just 2 of 12 more that had been set aside as poorer tests. It grew a conducting nitride in 2 of 10 that did, and only from 450 °C. Of 28 that gave an oxide, another nitride or nothing, it wrongly grew the conductor in 11 (4 with that crowding), and nothing in 14. With O₂ or O₃ as the only co-reactant, all 12 processes of Co, Cu, Ni and W really gave oxides, but it gave the metal in 7. It was off by a mean 122 K (23% of the absolute temperature; +89 K with its sign) in 11 lowest reported temperatures of growth, most of all on the nitrides, against 79 K for guessing their median. In 11 temperatures of decomposition, many only bounds and none on Cu or Ni, it was off by 264 K (51%; +264 K), or 135 K (26%; +84 K) with graphite, against 66 K. Those figures count as 650 °C the 2 that didn't grow below that, and the 7 that didn't decompose (1 with graphite)."], "members": [{"member": "C49-TiSi₂(021)", "note": "None up to 923 K in RPBE. With shared crowding, 648 K. Any metal from the precursor by itself grows at this compound face's rates, though it would soon cover the face, so such growth may be false. The precursor's carbon has no sink in the model's main runs, so any that stays shuts the face, and limits the growth by assumption. A lack of deposition by the precursor alone, or a window's upper end, is therefore no sign that it's stable. In the other limit, if its carbon can also become graphite with no barrier, which may be too easy, the precursor alone first goes on depositing at 400 °C in rev-vdW-DF2. Only bare C atoms and chains become graphite, so any other fragments can jam the face, and delay that by over 100 K.", "rev-vdW-DF2": 623.0, "r²SCAN+rVV10": 673.0, "optB88-vdW": 673.0}, {"member": "C54-TiSi₂(111)", "note": "None up to 923 K in RPBE. Perhaps lower in rev-vdW-DF2, r²SCAN+rVV10 and optB88-vdW. The precursor's carbon has no sink in the model's main runs, so any that stays shuts the face, and limits the growth by assumption. A lack of deposition by the precursor alone, or a window's upper end, is therefore no sign that it's stable. In the other limit, if its carbon can also become graphite with no barrier, which may be too easy, the precursor alone first goes on depositing at 425 °C in rev-vdW-DF2. Only bare C atoms and chains become graphite, so any other fragments can jam the face, and delay that by over 100 K. Near or below the simulated amounts of C*, DFT's layers rebuild the face or react, so their saturation is unsure, and a real face may go on reacting.", "rev-vdW-DF2": 323.0, "r²SCAN+rVV10": 323.0, "optB88-vdW": 323.0}, {"member": "C54-TiSi₂(131)", "note": "None up to 923 K in RPBE. Perhaps lower in rev-vdW-DF2, r²SCAN+rVV10 and optB88-vdW. The precursor's carbon has no sink in the model's main runs, so any that stays shuts the face, and limits the growth by assumption. A lack of deposition by the precursor alone, or a window's upper end, is therefore no sign that it's stable. In the other limit, if its carbon can also become graphite with no barrier, which may be too easy, the precursor alone first goes on depositing at 325 °C in rev-vdW-DF2. Only bare C atoms and chains become graphite, so any other fragments can jam the face, and delay that by over 100 K.", "rev-vdW-DF2": 323.0, "r²SCAN+rVV10": 323.0, "optB88-vdW": 323.0}, {"member": "TiSi(210)", "note": "None up to 923 K in RPBE. Perhaps lower in rev-vdW-DF2, r²SCAN+rVV10 and optB88-vdW. The precursor's carbon has no sink in the model's main runs, so any that stays shuts the face, and limits the growth by assumption. A lack of deposition by the precursor alone, or a window's upper end, is therefore no sign that it's stable. In the other limit, if its carbon can also become graphite with no barrier, which may be too easy, the precursor alone first goes on depositing at 425 °C in rev-vdW-DF2. Only bare C atoms and chains become graphite, so any other fragments can jam the face, and delay that by over 100 K.", "rev-vdW-DF2": 323.0, "r²SCAN+rVV10": 323.0, "optB88-vdW": 323.0}, {"member": "Ti₅Si₃(0001)", "note": "Perhaps lower in rev-vdW-DF2, r²SCAN+rVV10, optB88-vdW and RPBE. Any metal from the precursor by itself grows at this compound face's rates, though it would soon cover the face, so such growth may be false. The precursor's carbon has no sink in the model's main runs, so any that stays shuts the face, and limits the growth by assumption. A lack of deposition by the precursor alone, or a window's upper end, is therefore no sign that it's stable. In the other limit, if its carbon can also become graphite with no barrier, which may be too easy, the precursor alone still stops up to 650 °C in rev-vdW-DF2. Other residues, or fragments that don't reach bare C, can still shut the face, so that is no sign of stability either. Near or below the simulated amounts of C*, DFT's layers rebuild the face or react, so their saturation is unsure, and a real face may go on reacting.", "rev-vdW-DF2": 323.0, "r²SCAN+rVV10": 323.0, "optB88-vdW": 323.0, "RPBE": 323.0}], "agreement": {"margin": 25.0, "all methods but RPBE": {"on_each_member's_sign": {"agree": 5, "disagree": 0}, "on_each_pair's_order": {"agree": 4, "disagree": 0, "too_close_to_tell": 6}}, "all methods": {"on_each_member's_sign": {"agree": 5, "disagree": 0}, "on_each_pair's_order": {"agree": 4, "disagree": 0, "too_close_to_tell": 6}}, "r²SCAN+rVV10 against rev-vdW-DF2": {"on_each_member's_sign": {"agree": 5, "disagree": 0}, "on_each_pair's_order": {"agree": 4, "disagree": 0, "too_close_to_tell": 6}, "mean_difference": 10.0, "mean_absolute_difference_as_percent_of_the_mean_size": 2.6, "mean_absolute_difference_in_changes_between_members_as_percent_of_their_mean_size": 16.7}, "optB88-vdW against rev-vdW-DF2": {"on_each_member's_sign": {"agree": 5, "disagree": 0}, "on_each_pair's_order": {"agree": 4, "disagree": 0, "too_close_to_tell": 6}, "mean_difference": 10.0, "mean_absolute_difference_as_percent_of_the_mean_size": 2.6, "mean_absolute_difference_in_changes_between_members_as_percent_of_their_mean_size": 16.7}}}, {"quantity": "the lowest temperature at which the precursor by itself goes on depositing if its carbon can also become graphite with no barrier, in K", "methods_and_checks": ["Our own mean-field simulations of thermal ALD on one face of the film, every 25 °C from 50 to 650 °C, with rate constants from plane-wave DFT: rev-vdW-DF2's structures and vibrations, and each functional's single points. Doses are 10 Pa of the precursor for 2 s and 100 Pa of each co-reactant for 10 s. optB88-vdW is close kin to rev-vdW-DF2, and RPBE has no dispersion, which can give a molecule a false barrier to landing. The model has only the film's own surface and buries free carbon only where a quantity says so, so it can miss the decomposition that ends a real window. It assumes that by-products never return, so that an uphill cycle can run, that a dose of Si or B limits itself, and that just one layer of a compound film can react in a cycle, and mixes freely. It also assumes that H and a co-reactant's own species don't crowd the precursor's, though in DFT's layers they do. Many windows rest on that, so a note gives rev-vdW-DF2's value with shared crowding where it differs. Each cycle has its own list of steps, whose choice can change a carbon-bearing precursor's growth hundreds of times, and decide whether there is any. A full layer can jam, since a step's products need their whole size in it, which can give a false lack of growth. Growth can be very sensitive to those sizes: making one residue 7% smaller cut one cycle's a hundredfold, and giving fragments that differ only in H their own sizes, in place of one, moved some onsets by over 200 K, in several functionals alike. Growth counts as the film's where it's near its composition, the precursor doesn't go on depositing with its residues, and no one foreign solid stays favoured, with over one atom a nm² of its foreign elements on the face, through all the doses (in unlimited growth, the precursor's) of the last cycle, or of most of the last ones where they swing. One usually is after some dose, so a real film may be impure. Growth doesn't count as self-limited where a longer dose of the precursor, or of a co-reactant with Al or Zn, was found to raise the deposit steeply, to several layers. All four functionals put every checked deposition from a halide, a carbonyl or RuO4 too far uphill, by about half of its enthalpy's mean size, so a lack of growth, or etching, may be false even where they agree. This model missed our pass mark against published processes (70% of each outcome right, and temperatures within 50 K, better than guessing their median and 75% in order). So did an earlier version, whose cases guided its changes. It ran at its own doses, on flat faces, and is fitted to no case, but wasn't built blind to any. Growth counted, self-limited or not, at any temperature that the paper tried, unless one foreign solid stayed favoured. The figures are rev-vdW-DF2's. Its new cases are too few for a pass. Of 6 processes that grew the metal, it grew it in 3, but all of those are just old cases with one more dose. In 6 that grew an oxide or a nitride, it grew no metal, but nothing else either. For 7 precursors, its temperatures of decomposition were a mean 219 K from the published ones (42% of the absolute temperature; +162 K with its sign), or 120 K (23%; +40 K) if their carbon can become graphite, against 85 K for guessing their median. Many of the published ones are only upper bounds, and one is disputed. On the old cases, which are no test of the changes, it grew the metal in 19 of the 24 that did (RPBE in 4, and rev-vdW-DF2 in 2 if every adsorbate crowds every other), and wrongly in 3 of the 11 that didn't. It was off by 78 K (16%; +58 K) in 18 lowest reported temperatures of growth, against 47 K for guessing, and by 267 K (50%; +255 K) in 8 of decomposition, or 126 K (24%; +37 K) with graphite, against 86 K. Temperatures outside 50 to 650 °C count as those ends, and without graphite 9 of the 15 precursors didn't decompose below 650 °C. Most of the processes that grew the metal burn the ligands of Ru, Rh or Ir, and none confirms the model's growth from a chloride, or of a silicide or an aluminide. The model also missed our pass mark on published processes for Co, Cu, Ni, Pt, W and four nitrides, with no silicide or aluminide among them. They were listed beforehand, but the model was then changed after runs on closely related cycles, and a few weren't calculated. In rev-vdW-DF2 it grew the metal in 13 of 15 that did (7 if every adsorbate crowds every other, and 4 in RPBE), though two of those were only a Cu precursor's own decomposition. The count stayed at 13 until more of nitrogen's steps were added, which made it 14, but that came after these results had been seen, so the gain is no test. It grew the metal in just 2 of 12 more that had been set aside as poorer tests. It grew a conducting nitride in 2 of 10 that did, and only from 450 °C. Of 28 that gave an oxide, another nitride or nothing, it wrongly grew the conductor in 11 (4 with that crowding), and nothing in 14. With O₂ or O₃ as the only co-reactant, all 12 processes of Co, Cu, Ni and W really gave oxides, but it gave the metal in 7. It was off by a mean 122 K (23% of the absolute temperature; +89 K with its sign) in 11 lowest reported temperatures of growth, most of all on the nitrides, against 79 K for guessing their median. In 11 temperatures of decomposition, many only bounds and none on Cu or Ni, it was off by 264 K (51%; +264 K), or 135 K (26%; +84 K) with graphite, against 66 K. Those figures count as 650 °C the 2 that didn't grow below that, and the 7 that didn't decompose (1 with graphite)."], "members": [{"member": "C49-TiSi₂(021)", "note": "No temperature can be given in RPBE. Any metal from the precursor by itself grows at this compound face's rates, though it would soon cover the face, so such growth may be false. The precursor's carbon has no sink in the model's main runs, so any that stays shuts the face, and limits the growth by assumption. A lack of deposition by the precursor alone, or a window's upper end, is therefore no sign that it's stable. In the other limit, if its carbon can also become graphite with no barrier, which may be too easy, the precursor alone first goes on depositing at 400 °C in rev-vdW-DF2. Only bare C atoms and chains become graphite, so any other fragments can jam the face, and delay that by over 100 K.", "rev-vdW-DF2": 673.0, "r²SCAN+rVV10": 698.0, "optB88-vdW": 648.0}, {"member": "C54-TiSi₂(111)", "note": "No temperature can be given in RPBE. The precursor's carbon has no sink in the model's main runs, so any that stays shuts the face, and limits the growth by assumption. A lack of deposition by the precursor alone, or a window's upper end, is therefore no sign that it's stable. In the other limit, if its carbon can also become graphite with no barrier, which may be too easy, the precursor alone first goes on depositing at 425 °C in rev-vdW-DF2. Only bare C atoms and chains become graphite, so any other fragments can jam the face, and delay that by over 100 K. Near or below the simulated amounts of C*, DFT's layers rebuild the face or react, so their saturation is unsure, and a real face may go on reacting.", "rev-vdW-DF2": 698.0, "r²SCAN+rVV10": 748.0, "optB88-vdW": 723.0}, {"member": "C54-TiSi₂(131)", "note": "No temperature can be given in RPBE. With shared crowding, 623 K. The precursor's carbon has no sink in the model's main runs, so any that stays shuts the face, and limits the growth by assumption. A lack of deposition by the precursor alone, or a window's upper end, is therefore no sign that it's stable. In the other limit, if its carbon can also become graphite with no barrier, which may be too easy, the precursor alone first goes on depositing at 325 °C in rev-vdW-DF2. Only bare C atoms and chains become graphite, so any other fragments can jam the face, and delay that by over 100 K.", "rev-vdW-DF2": 598.0, "r²SCAN+rVV10": 623.0, "optB88-vdW": 598.0}, {"member": "TiSi(210)", "note": "No temperature can be given in RPBE. The precursor's carbon has no sink in the model's main runs, so any that stays shuts the face, and limits the growth by assumption. A lack of deposition by the precursor alone, or a window's upper end, is therefore no sign that it's stable. In the other limit, if its carbon can also become graphite with no barrier, which may be too easy, the precursor alone first goes on depositing at 425 °C in rev-vdW-DF2. Only bare C atoms and chains become graphite, so any other fragments can jam the face, and delay that by over 100 K.", "rev-vdW-DF2": 698.0, "r²SCAN+rVV10": 698.0, "optB88-vdW": 648.0}, {"member": "Ti₅Si₃(0001)", "note": "No temperature can be given in rev-vdW-DF2, r²SCAN+rVV10 and optB88-vdW. With shared crowding, 523 K. Any metal from the precursor by itself grows at this compound face's rates, though it would soon cover the face, so such growth may be false. The precursor's carbon has no sink in the model's main runs, so any that stays shuts the face, and limits the growth by assumption. A lack of deposition by the precursor alone, or a window's upper end, is therefore no sign that it's stable. In the other limit, if its carbon can also become graphite with no barrier, which may be too easy, the precursor alone still stops up to 650 °C in rev-vdW-DF2. Other residues, or fragments that don't reach bare C, can still shut the face, so that is no sign of stability either. Near or below the simulated amounts of C*, DFT's layers rebuild the face or react, so their saturation is unsure, and a real face may go on reacting.", "RPBE": 398.0}], "agreement": {"margin": 25.0, "all methods but RPBE": {"on_each_member's_sign": {"agree": 4, "disagree": 0}, "on_each_pair's_order": {"agree": 3, "disagree": 0, "too_close_to_tell": 3}}, "all methods": {"on_each_member's_sign": {"agree": 4, "disagree": 0}, "on_each_pair's_order": {"agree": 3, "disagree": 0, "too_close_to_tell": 3}}, "r²SCAN+rVV10 against rev-vdW-DF2": {"on_each_member's_sign": {"agree": 4, "disagree": 0}, "on_each_pair's_order": {"agree": 3, "disagree": 0, "too_close_to_tell": 3}, "mean_difference": 25.0, "mean_absolute_difference_as_percent_of_the_mean_size": 3.7, "mean_absolute_difference_in_changes_between_members_as_percent_of_their_mean_size": 46.2}, "optB88-vdW against rev-vdW-DF2": {"on_each_member's_sign": {"agree": 4, "disagree": 0}, "on_each_pair's_order": {"agree": 3, "disagree": 0, "too_close_to_tell": 3}, "mean_difference": -12.5, "mean_absolute_difference_as_percent_of_the_mean_size": 3.7, "mean_absolute_difference_in_changes_between_members_as_percent_of_their_mean_size": 76.9}}}, {"quantity": "the width of the film's window of self-limited growth up to 400 °C, in K (25 for each temperature in it)", "methods_and_checks": ["Our own mean-field simulations of thermal ALD on one face of the film, every 25 °C from 50 to 650 °C, with rate constants from plane-wave DFT: rev-vdW-DF2's structures and vibrations, and each functional's single points. Doses are 10 Pa of the precursor for 2 s and 100 Pa of each co-reactant for 10 s. optB88-vdW is close kin to rev-vdW-DF2, and RPBE has no dispersion, which can give a molecule a false barrier to landing. The model has only the film's own surface and buries free carbon only where a quantity says so, so it can miss the decomposition that ends a real window. It assumes that by-products never return, so that an uphill cycle can run, that a dose of Si or B limits itself, and that just one layer of a compound film can react in a cycle, and mixes freely. It also assumes that H and a co-reactant's own species don't crowd the precursor's, though in DFT's layers they do. Many windows rest on that, so a note gives rev-vdW-DF2's value with shared crowding where it differs. Each cycle has its own list of steps, whose choice can change a carbon-bearing precursor's growth hundreds of times, and decide whether there is any. A full layer can jam, since a step's products need their whole size in it, which can give a false lack of growth. Growth can be very sensitive to those sizes: making one residue 7% smaller cut one cycle's a hundredfold, and giving fragments that differ only in H their own sizes, in place of one, moved some onsets by over 200 K, in several functionals alike. Growth counts as the film's where it's near its composition, the precursor doesn't go on depositing with its residues, and no one foreign solid stays favoured, with over one atom a nm² of its foreign elements on the face, through all the doses (in unlimited growth, the precursor's) of the last cycle, or of most of the last ones where they swing. One usually is after some dose, so a real film may be impure. Growth doesn't count as self-limited where a longer dose of the precursor, or of a co-reactant with Al or Zn, was found to raise the deposit steeply, to several layers. All four functionals put every checked deposition from a halide, a carbonyl or RuO4 too far uphill, by about half of its enthalpy's mean size, so a lack of growth, or etching, may be false even where they agree. This model missed our pass mark against published processes (70% of each outcome right, and temperatures within 50 K, better than guessing their median and 75% in order). So did an earlier version, whose cases guided its changes. It ran at its own doses, on flat faces, and is fitted to no case, but wasn't built blind to any. Growth counted, self-limited or not, at any temperature that the paper tried, unless one foreign solid stayed favoured. The figures are rev-vdW-DF2's. Its new cases are too few for a pass. Of 6 processes that grew the metal, it grew it in 3, but all of those are just old cases with one more dose. In 6 that grew an oxide or a nitride, it grew no metal, but nothing else either. For 7 precursors, its temperatures of decomposition were a mean 219 K from the published ones (42% of the absolute temperature; +162 K with its sign), or 120 K (23%; +40 K) if their carbon can become graphite, against 85 K for guessing their median. Many of the published ones are only upper bounds, and one is disputed. On the old cases, which are no test of the changes, it grew the metal in 19 of the 24 that did (RPBE in 4, and rev-vdW-DF2 in 2 if every adsorbate crowds every other), and wrongly in 3 of the 11 that didn't. It was off by 78 K (16%; +58 K) in 18 lowest reported temperatures of growth, against 47 K for guessing, and by 267 K (50%; +255 K) in 8 of decomposition, or 126 K (24%; +37 K) with graphite, against 86 K. Temperatures outside 50 to 650 °C count as those ends, and without graphite 9 of the 15 precursors didn't decompose below 650 °C. Most of the processes that grew the metal burn the ligands of Ru, Rh or Ir, and none confirms the model's growth from a chloride, or of a silicide or an aluminide. The model also missed our pass mark on published processes for Co, Cu, Ni, Pt, W and four nitrides, with no silicide or aluminide among them. They were listed beforehand, but the model was then changed after runs on closely related cycles, and a few weren't calculated. In rev-vdW-DF2 it grew the metal in 13 of 15 that did (7 if every adsorbate crowds every other, and 4 in RPBE), though two of those were only a Cu precursor's own decomposition. The count stayed at 13 until more of nitrogen's steps were added, which made it 14, but that came after these results had been seen, so the gain is no test. It grew the metal in just 2 of 12 more that had been set aside as poorer tests. It grew a conducting nitride in 2 of 10 that did, and only from 450 °C. Of 28 that gave an oxide, another nitride or nothing, it wrongly grew the conductor in 11 (4 with that crowding), and nothing in 14. With O₂ or O₃ as the only co-reactant, all 12 processes of Co, Cu, Ni and W really gave oxides, but it gave the metal in 7. It was off by a mean 122 K (23% of the absolute temperature; +89 K with its sign) in 11 lowest reported temperatures of growth, most of all on the nitrides, against 79 K for guessing their median. In 11 temperatures of decomposition, many only bounds and none on Cu or Ni, it was off by 264 K (51%; +264 K), or 135 K (26%; +84 K) with graphite, against 66 K. Those figures count as 650 °C the 2 that didn't grow below that, and the 7 that didn't decompose (1 with graphite)."], "members": [{"member": "C49-TiSi₂(021)", "note": "Any metal from the precursor by itself grows at this compound face's rates, though it would soon cover the face, so such growth may be false. The precursor's carbon has no sink in the model's main runs, so any that stays shuts the face, and limits the growth by assumption. A lack of deposition by the precursor alone, or a window's upper end, is therefore no sign that it's stable. In the other limit, if its carbon can also become graphite with no barrier, which may be too easy, the precursor alone first goes on depositing at 400 °C in rev-vdW-DF2. Only bare C atoms and chains become graphite, so any other fragments can jam the face, and delay that by over 100 K. ", "rev-vdW-DF2": 0.0, "r²SCAN+rVV10": 0.0, "optB88-vdW": 0.0, "RPBE": 0.0}, {"member": "C54-TiSi₂(111)", "note": "The precursor's carbon has no sink in the model's main runs, so any that stays shuts the face, and limits the growth by assumption. A lack of deposition by the precursor alone, or a window's upper end, is therefore no sign that it's stable. In the other limit, if its carbon can also become graphite with no barrier, which may be too easy, the precursor alone first goes on depositing at 425 °C in rev-vdW-DF2. Only bare C atoms and chains become graphite, so any other fragments can jam the face, and delay that by over 100 K. Near or below the simulated amounts of C* and Si*, DFT's layers rebuild the face or react, so their saturation is unsure, and a real face may go on reacting.", "rev-vdW-DF2": 0.0, "r²SCAN+rVV10": 0.0, "optB88-vdW": 0.0, "RPBE": 0.0}, {"member": "C54-TiSi₂(131)", "note": "The precursor's carbon has no sink in the model's main runs, so any that stays shuts the face, and limits the growth by assumption. A lack of deposition by the precursor alone, or a window's upper end, is therefore no sign that it's stable. In the other limit, if its carbon can also become graphite with no barrier, which may be too easy, the precursor alone first goes on depositing at 325 °C in rev-vdW-DF2. Only bare C atoms and chains become graphite, so any other fragments can jam the face, and delay that by over 100 K. ", "rev-vdW-DF2": 0.0, "r²SCAN+rVV10": 0.0, "optB88-vdW": 0.0, "RPBE": 0.0}, {"member": "TiSi(210)", "note": "At 400 to 425 °C in optB88-vdW the deposit's ratio of Si to Ti is over an eighth off 1, so some or all of it is another silicide or the metal, though it counts as TiSi. The precursor's carbon has no sink in the model's main runs, so any that stays shuts the face, and limits the growth by assumption. A lack of deposition by the precursor alone, or a window's upper end, is therefore no sign that it's stable. In the other limit, if its carbon can also become graphite with no barrier, which may be too easy, the precursor alone first goes on depositing at 425 °C in rev-vdW-DF2. Only bare C atoms and chains become graphite, so any other fragments can jam the face, and delay that by over 100 K. In rev-vdW-DF2 at 325 °C a dose converts or removes nearly all of the main solid in the one layer within reach, so with a deeper reach it might go on.", "rev-vdW-DF2": 0.0, "r²SCAN+rVV10": 0.0, "optB88-vdW": 25.0, "RPBE": 0.0}, {"member": "Ti₅Si₃(0001)", "note": "Any metal from the precursor by itself grows at this compound face's rates, though it would soon cover the face, so such growth may be false. The precursor's carbon has no sink in the model's main runs, so any that stays shuts the face, and limits the growth by assumption. A lack of deposition by the precursor alone, or a window's upper end, is therefore no sign that it's stable. In the other limit, if its carbon can also become graphite with no barrier, which may be too easy, the precursor alone still stops up to 650 °C in rev-vdW-DF2. Other residues, or fragments that don't reach bare C, can still shut the face, so that is no sign of stability either. Growth counts as self-limited at 200 to 225 °C in RPBE, though it's unlimited at a lower temperature. Only thresholds tell the two apart, so it may still rise in step with the dose. In rev-vdW-DF2 at 350 to 400 °C a dose converts or removes nearly all of the main solid in the one layer within reach, so with a deeper reach it might go on. Near or below the simulated amounts of C*, DFT's layers rebuild the face or react, so their saturation is unsure, and a real face may go on reacting.", "rev-vdW-DF2": 0.0, "r²SCAN+rVV10": 0.0, "optB88-vdW": 0.0, "RPBE": 0.0}], "agreement": {"margin": 25.0, "all methods but RPBE": {"on_each_member's_sign": {"agree": 0, "disagree": 0, "too_close_to_tell": 5}, "on_each_pair's_order": {"agree": 0, "disagree": 0, "too_close_to_tell": 10}}, "all methods": {"on_each_member's_sign": {"agree": 0, "disagree": 0, "too_close_to_tell": 5}, "on_each_pair's_order": {"agree": 0, "disagree": 0, "too_close_to_tell": 10}}, "r²SCAN+rVV10 against rev-vdW-DF2": {"on_each_member's_sign": {"agree": 0, "disagree": 0, "too_close_to_tell": 5}, "on_each_pair's_order": {"agree": 0, "disagree": 0, "too_close_to_tell": 10}, "mean_difference": 0.0, "mean_absolute_difference_as_percent_of_the_mean_size": null, "mean_absolute_difference_in_changes_between_members_as_percent_of_their_mean_size": null}, "optB88-vdW against rev-vdW-DF2": {"on_each_member's_sign": {"agree": 0, "disagree": 0, "too_close_to_tell": 5}, "on_each_pair's_order": {"agree": 0, "disagree": 0, "too_close_to_tell": 10}, "mean_difference": 5.0, "mean_absolute_difference_as_percent_of_the_mean_size": null, "mean_absolute_difference_in_changes_between_members_as_percent_of_their_mean_size": null}, "RPBE against rev-vdW-DF2": {"on_each_member's_sign": {"agree": 0, "disagree": 0, "too_close_to_tell": 5}, "on_each_pair's_order": {"agree": 0, "disagree": 0, "too_close_to_tell": 10}, "mean_difference": 0.0, "mean_absolute_difference_as_percent_of_the_mean_size": null, "mean_absolute_difference_in_changes_between_members_as_percent_of_their_mean_size": null}}}]}